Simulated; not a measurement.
{"material": "Fd-3m La₂Zr₂O₇(110) on P2₁/c As₂Se₃(010)", "family": "junctions of semiconductors and insulators", "design": {"substrate": "As2Se3", "film": "La2Zr2O7", "fit": 1}, "method": "One abrupt interface between two stoichiometric slabs in vacuum, at 0 K, with the film strained to the substrate. Indices are on the axes of each space group's standard setting. Each crystal was relaxed beforehand in r²SCAN+rVV10 in VASP. The learned potential PET-MAD ranked its faces and endings, and with D3 chose the arrangement, and but for magnetic metals and some other magnets set the film's thinning and inner displacements and each slab's far face, which DFT holds as they are. r²SCAN+rVV10 in our DFT code (PAW, 480 eV, dipole correction) relaxed up to 6 Å on each side of the interface, and the same atoms of each slab alone, for up to three pairs of endings. The values are those of the pair with the highest work of separation less the cost of its two cuts, which is the potential's less what the bare slabs gain in DFT. Band edges are those of the unstrained bulk crystals in HSE06, plus any spin–orbit shift from r²SCAN in VASP, lined up by the atoms' potentials in each slab's middle, and followed to the interface along any field there.", "check_against_measurements": {"summary": "The valence offsets were compared with published measurements on 103 pairs, whatever face was measured, and the conduction offsets on 40, many of them derived from measured gaps. They were 0.91 and 0.93 eV off (root mean square). Half of the valence offsets were within 0.38 eV, but 19 missed by over 1 eV, and the worst by 3.9 eV. Sorted afterwards, those with a face that is said to be made neutral by a partly filled plane, or with a warning of a field, did no better than predicting no change, and those with a gap of over 6 eV were about 1.2 eV off. The work and the dipole are unchecked. About a fifth of the library was added after this comparison: most of its magnets, ordered alloys and semimetals, every crystal of over 24 atoms, and those with Pr, Nd or a noble gas.", "properties": {"valence offset": {"bar": "missed, with a mean error in a change of 0.92 eV, against a bar of 0.35 and 1.76 for predicting no change", "least_change_taken_as_resolved": "0.95 eV"}, "conduction offset": {"bar": "missed, with a mean error in a change of 0.70 eV, against a bar of 0.35 and 1.42 for predicting no change", "least_change_taken_as_resolved": "0.95 eV"}}}, "known_limit": "Our DFT code often warns that a k-mesh, which is shifted off Γ, lacks the crystal's symmetry. For 107 bulk crystals with that warning, the HSE06 gaps were within 0.1 eV of VASP's. Its effect on the slabs is untested.", "warnings": ["Nothing tests how far the two crystals would react in time, or whether this interface could be grown. Other faces, endings or oxygen contents can give very different values."], "caution": "Some of these results are doubtful; see the notes after them.", "substrate": {"formula": "As2Se3", "space_group": "P2_1/c", "lattice_lengths_A": [4.306, 9.982, 12.828], "face": "(010)", "cells_in_the_ending": 1, "outer_planes_before_relaxing": "Se₂, As₂Se at 1.0 Å, As₂Se at 2.2 Å, Se₂ at 3.0 Å", "on_the_relaxed_bare_face": "each element's outermost atom lies at a depth of 0.0 Å for Se and 0.8 Å for As", "hse06_gap_eV": 1.96, "r2scan_rvv10_gap_without_spin_orbit_coupling_eV": 1.47, "spin_orbit_coupling_included": true, "bare_ionisation_energy_eV": 5.66, "bare_electron_affinity_eV": 3.69}, "film": {"formula": "La2Zr2O7", "space_group": "Fd-3m", "lattice_lengths_A": [10.784, 10.784, 10.784], "face": "(110)", "cells_in_the_ending": 1, "outer_planes_before_relaxing": "O₂, LaZr at 0.3 Å, O₂ at 0.7 Å, La₂Zr₂O₆ at 2.2 Å (the cut goes through a plane of O₄, and leaves it partly filled, with O₂)", "on_the_relaxed_bare_face": "each element's outermost atom lies at a depth of 0.0 Å for O, 0.2 Å for La and 0.4 Å for Zr", "note": "The lattice lengths are the unstrained crystal's, and the bare levels the strained film's.", "hse06_gap_eV": 5.55, "r2scan_rvv10_gap_without_spin_orbit_coupling_eV": 4.49, "spin_orbit_coupling_included": true, "bare_ionisation_energy_eV": 6.63, "bare_electron_affinity_eV": 1.08}, "fit": "2 cells of La₂Zr₂O₇(110) on 3 of As₂Se₃(010), with [1-12] along [201], in 156.6 Å² and 370 atoms; the film is strained by −1.9% and −2.9% in the plane and +2.0% along its normal", "values": {"valence_offset_eV": -1.12, "conduction_offset_eV": 2.46, "work_of_separation_J_per_m2": 0.32, "shortest_distance_across_A": 2.64, "interface_dipole_eV": -0.15, "alignment": "straddling (type I), with the lower conduction edge in As₂Se₃ and the higher valence edge in As₂Se₃"}, "standard_errors": {}, "definitions": {"valence_offset_eV": "The film's valence edge less the substrate's.", "conduction_offset_eV": "The film's conduction edge less the substrate's.", "work_of_separation_J_per_m2": "The energy to part the interface into two relaxed slabs, with the film still strained.", "shortest_distance_across_A": "The shortest distance between an atom of the substrate and one of the film.", "interface_dipole_eV": "How far joining raises the film's levels against the substrate's, from where a common vacuum level puts them."}, "search": ["the learned potential PET-MAD, with D3's dispersion, relaxed 32 placings, and has a work of separation of 0.37 J/m² for this one", "As₂Se₃ ends, before relaxing and in one cell of its face, in Se₂, As₂Se at 1.0 Å, As₂Se at 2.2 Å, Se₂ at 3.0 Å", "La₂Zr₂O₇ ends, before relaxing and in one cell of its face, in O₂, LaZr at 0.3 Å, O₂ at 0.7 Å, La₂Zr₂O₆ at 2.2 Å (the cut goes through a plane of O₄, and leaves it partly filled, with O₂)"], "other_endings": [], "bonding": "shortest distance across 2.64 Å (O–Se, the film's atom first); contacts within 1.17 times their covalent radii and 0.7 Å of both atoms' shortest: Zr–Se 1.3 per nm² at 2.94–2.96 Å, La–Se 0.6 per nm² at 3.50 Å, La–As 1.3 per nm² at 3.50–3.62 Å", "structure": {"cell_A": [[-4.416, 12.122, 0.0], [-12.919, 0.0, 0.0], [0.0, 0.0, 60.48]], "symbols": "Se Se As As Se Se As As Se Se Se Se As As Se Se As As Se Se Se Se As As Se Se As As Se Se Se Se As As Se Se As As Se Se Se Se As As Se Se As As Se Se Se Se As As Se Se As As Se Se Se Se As As Se Se As As Se Se Se Se As As Se Se As As Se Se Se Se As As Se Se As As Se Se Se Se As As Se Se As As Se Se Se Se As As Se Se As As Se Se Se Se As As Se Se As As Se Se Se Se As As Se Se As As Se Se Se Se As As Se Se As As Se Se Se Se As As Se Se As As Se Se O O La Zr O O La La Zr Zr O O O O O O O O O O La La Zr Zr O O O O La La Zr Zr O O O O O O O O O O La La Zr Zr O O O O La La Zr Zr O O O O O O O O O O La La Zr Zr O O O O La La Zr Zr O O O O O O O O O O La La Zr Zr O O O O La La Zr Zr O O O O O O O O La Zr O O O O La Zr O O La La Zr Zr O O O O O O O O O O La La Zr Zr O O O O La La Zr Zr O O O O O O O O O O La La Zr Zr O O O O La La Zr Zr O O O O O O O O O O La La Zr Zr O O O O La La Zr Zr O O O O O O O O O O La La Zr Zr O O O O La La Zr Zr O O O O O O O O La Zr O O", "substrate_atoms": 150, "positions_from_the_learned_potential_A": [[-6.3, 10.37, 7.76], [-6.23, 4.96, 7.91], [-4.76, 12.05, 8.61], [-4.67, 3.3, 8.75], [-8.28, 7.64, 8.81], [-6.08, 1.57, 9.74], [-6.87, 9.35, 9.84], [-6.87, 6.02, 9.96], [-8.44, 11.0, 10.66], [-8.4, 4.33, 10.84], [-4.49, 7.92, 12.74], [-4.44, 1.18, 13.03], [-6.0, 6.2, 13.59], [-6.0, 2.86, 13.81], [-6.81, 10.65, 13.85], [-4.6, 4.59, 14.81], [-8.21, 8.92, 14.86], [-8.1, 0.13, 15.08], [-6.64, 7.25, 15.64], [-6.59, 1.86, 15.93], [-6.44, 10.26, 17.73], [-6.39, 4.88, 18.02], [-4.93, 11.99, 18.58], [-4.82, 3.2, 18.8], [-8.43, 7.53, 18.84], [-6.22, 1.47, 19.8], [-7.02, 9.26, 19.85], [-7.03, 5.93, 20.07], [-8.59, 10.94, 20.63], [-8.54, 4.2, 20.92], [-4.49, 7.92, 22.72], [-4.44, 1.18, 23.01], [-6.0, 6.2, 23.57], [-6.0, 2.86, 23.79], [-6.81, 10.65, 23.83], [-4.6, 4.59, 24.8], [-8.21, 8.92, 24.84], [-8.1, 0.13, 25.06], [-6.64, 7.25, 25.62], [-6.59, 1.86, 25.91], [-5.95, 10.25, 27.85], [-6.15, 5.01, 28.03], [-4.46, 11.98, 28.71], [-4.59, 3.28, 28.65], [-8.1, 7.63, 29.12], [-5.96, 1.52, 29.67], [-6.59, 9.33, 29.98], [-6.67, 5.92, 30.18], [-8.05, 11.17, 30.53], [-8.25, 4.24, 30.96], [-14.91, 10.37, 7.76], [-1.93, 4.96, 7.91], [-13.37, 12.05, 8.61], [-13.29, 3.3, 8.75], [-3.98, 7.64, 8.81], [-1.77, 1.57, 9.74], [-15.48, 9.35, 9.84], [-2.56, 6.02, 9.96], [-4.14, 11.0, 10.66], [-4.09, 4.33, 10.84], [-13.1, 7.92, 12.74], [-13.05, 1.18, 13.03], [-14.61, 6.2, 13.59], [-1.7, 2.86, 13.81], [-15.42, 10.65, 13.85], [-13.21, 4.59, 14.81], [-3.91, 8.92, 14.86], [-3.79, 0.13, 15.08], [-15.26, 7.25, 15.64], [-2.28, 1.86, 15.93], [-15.05, 10.26, 17.73], [-2.08, 4.88, 18.02], [-13.54, 11.99, 18.58], [-13.43, 3.2, 18.8], [-4.12, 7.53, 18.84], [-1.91, 1.47, 19.8], [-15.64, 9.26, 19.85], [-2.72, 5.93, 20.07], [-4.29, 10.94, 20.63], [-4.23, 4.2, 20.92], [-13.1, 7.92, 22.72], [-13.05, 1.18, 23.01], [-14.61, 6.2, 23.57], [-1.7, 2.86, 23.79], [-15.42, 10.65, 23.83], [-13.21, 4.59, 24.8], [-3.91, 8.92, 24.84], [-3.79, 0.13, 25.06], [-15.26, 7.25, 25.62], [-2.28, 1.86, 25.91], [-14.8, 10.23, 27.95], [-14.67, 5.02, 28.07], [-13.28, 12.02, 28.62], [-13.09, 3.3, 28.61], [-3.77, 7.55, 29.22], [-1.57, 1.58, 29.66], [-15.27, 9.33, 30.13], [-2.39, 5.79, 30.25], [-16.85, 11.05, 30.86], [-3.99, 4.06, 30.83], [-10.61, 10.37, 7.76], [-10.54, 4.96, 7.91], [-9.07, 12.05, 8.61], [-8.98, 3.3, 8.75], [-12.59, 7.64, 8.81], [-10.39, 1.57, 9.74], [-11.17, 9.35, 9.84], [-11.17, 6.02, 9.96], [-12.75, 11.0, 10.66], [-12.7, 4.33, 10.84], [-8.8, 7.92, 12.74], [-8.74, 1.18, 13.03], [-10.3, 6.2, 13.59], [-10.31, 2.86, 13.81], [-11.11, 10.65, 13.85], [-8.91, 4.59, 14.81], [-12.52, 8.92, 14.86], [-12.4, 0.13, 15.08], [-10.95, 7.25, 15.64], [-10.89, 1.86, 15.93], [-10.75, 10.26, 17.73], [-10.69, 4.88, 18.02], [-9.24, 11.99, 18.58], [-9.12, 3.2, 18.8], [-12.74, 7.53, 18.84], [-10.53, 1.47, 19.8], [-11.33, 9.26, 19.85], [-11.34, 5.93, 20.07], [-12.9, 10.94, 20.63], [-12.85, 4.2, 20.92], [-8.8, 7.92, 22.72], [-8.74, 1.18, 23.01], [-10.3, 6.2, 23.57], [-10.31, 2.86, 23.79], [-11.11, 10.65, 23.83], [-8.91, 4.59, 24.8], [-12.52, 8.92, 24.84], [-12.4, 0.13, 25.06], [-10.95, 7.25, 25.62], [-10.89, 1.86, 25.91], [-10.45, 10.25, 27.83], [-10.22, 5.03, 27.95], [-9.0, 12.07, 28.47], [-8.76, 3.27, 28.82], [-12.46, 7.65, 29.02], [-10.22, 1.55, 29.79], [-11.08, 9.41, 29.99], [-10.93, 6.01, 30.0], [-12.57, 11.14, 30.73], [-12.2, 4.1, 30.72], [-2.22, 4.29, 52.72], [-4.53, 1.0, 52.72], [-2.13, 1.77, 52.53], [-9.01, 11.1, 52.37], [-11.18, 5.35, 52.11], [-8.59, 9.04, 52.12], [-5.52, 1.93, 50.7], [-3.44, 4.9, 50.7], [-9.95, 4.87, 50.56], [-7.72, 8.05, 50.56], [-3.1, 2.45, 50.65], [-7.57, 1.07, 50.56], [-10.15, 2.87, 50.72], [-8.94, 6.53, 51.11], [-9.56, 11.48, 50.53], [-5.75, 4.3, 50.59], [-11.1, 5.48, 49.03], [-8.61, 4.39, 49.01], [-6.81, 6.96, 49.01], [-8.69, 8.92, 49.04], [-8.71, 1.85, 48.75], [-2.42, 1.97, 48.54], [-8.86, 10.99, 48.61], [-6.59, 4.89, 48.77], [-2.12, 4.41, 48.3], [-4.65, 5.39, 48.29], [-6.4, 2.9, 48.29], [-4.61, 0.86, 48.3], [-7.73, 7.95, 46.72], [-9.85, 4.91, 46.72], [-3.39, 4.91, 46.72], [-5.52, 1.88, 46.72], [-9.8, 2.62, 46.72], [-9.9, 7.21, 46.72], [-3.71, 2.88, 46.72], [-7.32, 0.89, 46.72], [-7.31, 5.41, 46.72], [-8.14, 10.49, 46.72], [-4.64, 5.41, 45.11], [-2.14, 4.42, 45.11], [-4.63, 0.88, 45.11], [-6.41, 2.89, 45.1], [-2.29, 1.88, 44.78], [-8.75, 1.88, 44.78], [-6.62, 4.92, 44.78], [-8.83, 10.98, 44.78], [-8.6, 4.42, 44.45], [-11.1, 5.41, 44.45], [-8.62, 8.95, 44.45], [-6.84, 6.94, 44.45], [-5.52, 1.89, 42.83], [-3.39, 4.91, 42.83], [-9.85, 4.91, 42.83], [-7.73, 7.95, 42.83], [-3.34, 2.62, 42.83], [-7.69, 1.15, 42.83], [-10.17, 2.88, 42.83], [-9.53, 6.95, 42.83], [-9.52, 11.47, 42.83], [-5.93, 4.42, 42.83], [-11.1, 5.41, 41.22], [-8.6, 4.42, 41.22], [-6.84, 6.94, 41.22], [-8.61, 8.95, 41.22], [-8.75, 1.88, 40.89], [-2.29, 1.88, 40.89], [-8.83, 10.98, 40.89], [-6.62, 4.91, 40.89], [-2.14, 4.42, 40.56], [-4.64, 5.41, 40.56], [-6.41, 2.88, 40.56], [-4.63, 0.88, 40.56], [-7.73, 7.95, 38.94], [-9.85, 4.91, 38.94], [-3.39, 4.91, 38.94], [-5.52, 1.88, 38.94], [-9.8, 2.62, 38.94], [-9.9, 7.21, 38.94], [-3.71, 2.88, 38.94], [-7.32, 0.89, 38.94], [-7.31, 5.41, 38.94], [-8.14, 10.49, 38.94], [-4.66, 5.39, 37.39], [-2.12, 4.41, 37.37], [-4.6, 0.87, 37.37], [-6.4, 2.91, 37.39], [-2.41, 1.97, 37.1], [-8.72, 1.86, 36.9], [-6.6, 4.9, 36.88], [-8.86, 10.99, 37.02], [-8.62, 4.38, 36.67], [-11.08, 5.48, 36.63], [-8.68, 8.91, 36.63], [-6.8, 6.97, 36.67], [-5.51, 1.92, 35.0], [-3.44, 4.91, 34.99], [-9.94, 4.87, 35.1], [-7.71, 8.05, 35.1], [-3.11, 2.47, 35.02], [-7.6, 1.08, 35.09], [-10.17, 2.87, 34.94], [-8.88, 6.5, 34.52], [-9.59, 11.47, 35.15], [-5.76, 4.31, 35.08], [-11.21, 5.4, 33.61], [-8.63, 9.05, 33.59], [-2.16, 1.76, 33.07], [-13.29, 5.09, 33.25], [-2.28, 4.41, 33.01], [-4.58, 1.04, 33.02], [-10.89, 10.35, 52.72], [-13.2, 7.06, 52.72], [-10.8, 7.83, 52.53], [-13.26, 5.04, 52.37], [-6.93, 11.42, 52.11], [-12.84, 2.97, 52.12], [-14.18, 7.99, 50.7], [-12.11, 10.96, 50.7], [-5.7, 10.93, 50.56], [-11.97, 1.99, 50.56], [-11.76, 8.51, 50.65], [-3.32, 7.13, 50.56], [-5.9, 8.93, 50.72], [-0.27, 0.47, 51.11], [-13.81, 5.42, 50.53], [-14.42, 10.37, 50.59], [-6.85, 11.54, 49.03], [-4.36, 10.45, 49.01], [-11.06, 0.9, 49.01], [-12.94, 2.86, 49.04], [-4.46, 7.92, 48.75], [-11.08, 8.03, 48.54], [-13.11, 4.93, 48.61], [-15.26, 10.96, 48.77], [-10.79, 10.47, 48.3], [-13.32, 11.45, 48.29], [-15.06, 8.96, 48.29], [-13.27, 6.93, 48.3], [-11.98, 1.89, 46.72], [-5.6, 10.98, 46.72], [-12.06, 10.98, 46.72], [-14.19, 7.95, 46.72], [-5.55, 8.68, 46.72], [-1.23, 1.15, 46.72], [-12.38, 8.94, 46.72], [-3.07, 6.95, 46.72], [-15.98, 11.47, 46.72], [-12.39, 4.42, 46.72], [-13.31, 11.47, 45.11], [-10.81, 10.48, 45.11], [-13.3, 6.94, 45.11], [-15.07, 8.95, 45.1], [-10.95, 7.94, 44.78], [-4.5, 7.94, 44.78], [-15.29, 10.98, 44.78], [-13.08, 4.91, 44.78], [-4.35, 10.48, 44.45], [-6.85, 11.47, 44.45], [-12.87, 2.88, 44.45], [-11.09, 0.88, 44.45], [-14.19, 7.95, 42.83], [-12.06, 10.98, 42.83], [-5.6, 10.98, 42.83], [-11.98, 1.88, 42.83], [-12.01, 8.68, 42.83], [-3.44, 7.21, 42.83], [-5.92, 8.94, 42.83], [-0.86, 0.89, 42.83], [-13.77, 5.41, 42.83], [-14.6, 10.49, 42.83], [-6.85, 11.47, 41.22], [-4.35, 10.48, 41.22], [-11.09, 0.88, 41.22], [-12.86, 2.89, 41.22], [-4.5, 7.94, 40.89], [-10.96, 7.94, 40.89], [-13.08, 4.92, 40.89], [-15.29, 10.98, 40.89], [-10.81, 10.48, 40.56], [-13.31, 11.47, 40.56], [-15.08, 8.95, 40.56], [-13.3, 6.94, 40.56], [-11.98, 1.89, 38.94], [-5.6, 10.98, 38.94], [-12.06, 10.98, 38.94], [-14.19, 7.95, 38.94], [-5.55, 8.68, 38.94], [-1.23, 1.15, 38.94], [-12.38, 8.94, 38.94], [-3.07, 6.95, 38.94], [-15.98, 11.47, 38.94], [-12.39, 4.42, 38.94], [-13.32, 11.44, 37.37], [-10.78, 10.46, 37.4], [-13.26, 6.93, 37.39], [-15.05, 8.97, 37.38], [-11.08, 8.04, 37.11], [-4.46, 7.93, 36.9], [-15.26, 10.96, 36.88], [-13.1, 4.93, 37.02], [-4.37, 10.44, 36.68], [-6.83, 11.54, 36.64], [-12.94, 2.84, 36.66], [-11.06, 0.91, 36.67], [-14.17, 7.99, 34.97], [-12.13, 10.97, 34.91], [-5.69, 10.94, 35.11], [-11.99, 1.99, 35.11], [-11.77, 8.54, 35.02], [-3.34, 7.15, 35.1], [-5.9, 8.93, 34.92], [-0.22, 0.43, 34.51], [-13.8, 5.46, 35.15], [-14.44, 10.38, 35.06], [-6.98, 11.45, 33.64], [-12.96, 3.02, 33.68], [-10.77, 7.81, 33.1], [-9.03, 11.12, 33.26], [-10.92, 10.34, 32.96], [-13.21, 7.12, 32.96]], "relaxed_positions_A": [[-6.3, 10.37, 7.76], [-6.23, 4.96, 7.91], [-4.76, 12.05, 8.61], [-4.67, 3.3, 8.75], [-8.28, 7.64, 8.81], [-6.08, 1.57, 9.74], [-6.87, 9.35, 9.84], [-6.87, 6.02, 9.96], [-8.44, 11.0, 10.66], [-8.4, 4.33, 10.84], [-4.49, 7.92, 12.74], [-4.44, 1.18, 13.03], [-6.0, 6.2, 13.59], [-6.0, 2.86, 13.81], [-6.81, 10.65, 13.85], [-4.6, 4.59, 14.81], [-8.21, 8.92, 14.86], [-8.1, 0.13, 15.08], [-6.64, 7.25, 15.64], [-6.59, 1.86, 15.93], [-6.44, 10.26, 17.73], [-6.39, 4.88, 18.02], [-4.93, 11.99, 18.58], [-4.82, 3.2, 18.8], [-8.43, 7.53, 18.84], [-6.22, 1.47, 19.8], [-7.02, 9.26, 19.85], [-7.03, 5.93, 20.07], [-8.59, 10.94, 20.63], [-8.54, 4.2, 20.92], [-4.49, 7.92, 22.72], [-4.44, 1.18, 23.01], [-6.0, 6.2, 23.57], [-6.0, 2.86, 23.79], [-6.81, 10.65, 23.83], [-4.6, 4.59, 24.8], [-8.21, 8.92, 24.84], [-8.1, 0.13, 25.06], [-6.64, 7.25, 25.62], [-6.59, 1.86, 25.91], [-5.92, 10.14, 27.85], [-6.07, 4.97, 28.06], [-4.45, 11.9, 28.69], [-4.53, 3.21, 28.65], [-8.05, 7.55, 29.06], [-5.92, 1.45, 29.66], [-6.6, 9.26, 29.98], [-6.67, 5.85, 30.21], [-8.08, 11.11, 30.51], [-8.22, 4.13, 30.93], [-14.91, 10.37, 7.76], [-1.93, 4.96, 7.91], [-13.37, 12.05, 8.61], [-13.29, 3.3, 8.75], [-3.98, 7.64, 8.81], [-1.77, 1.57, 9.74], [-15.48, 9.35, 9.84], [-2.56, 6.02, 9.96], [-4.14, 11.0, 10.66], [-4.09, 4.33, 10.84], [-13.1, 7.92, 12.74], [-13.05, 1.18, 13.03], [-14.61, 6.2, 13.59], [-1.7, 2.86, 13.81], [-15.42, 10.65, 13.85], [-13.21, 4.59, 14.81], [-3.91, 8.92, 14.86], [-3.79, 0.13, 15.08], [-15.26, 7.25, 15.64], [-2.28, 1.86, 15.93], [-15.05, 10.26, 17.73], [-2.08, 4.88, 18.02], [-13.54, 11.99, 18.58], [-13.43, 3.2, 18.8], [-4.12, 7.53, 18.84], [-1.91, 1.47, 19.8], [-15.64, 9.26, 19.85], [-2.72, 5.93, 20.07], [-4.29, 10.94, 20.63], [-4.23, 4.2, 20.92], [-13.1, 7.92, 22.72], [-13.05, 1.18, 23.01], [-14.61, 6.2, 23.57], [-1.7, 2.86, 23.79], [-15.42, 10.65, 23.83], [-13.21, 4.59, 24.8], [-3.91, 8.92, 24.84], [-3.79, 0.13, 25.06], [-15.26, 7.25, 25.62], [-2.28, 1.86, 25.91], [-14.75, 10.13, 27.95], [-14.65, 4.95, 28.1], [-13.24, 11.93, 28.6], [-13.07, 3.24, 28.62], [-3.73, 7.47, 29.23], [-1.52, 1.49, 29.66], [-15.25, 9.25, 30.14], [-2.36, 5.7, 30.31], [-16.82, 11.01, 30.84], [-3.91, 3.94, 30.87], [-10.61, 10.37, 7.76], [-10.54, 4.96, 7.91], [-9.07, 12.05, 8.61], [-8.98, 3.3, 8.75], [-12.59, 7.64, 8.81], [-10.39, 1.57, 9.74], [-11.17, 9.35, 9.84], [-11.17, 6.02, 9.96], [-12.75, 11.0, 10.66], [-12.7, 4.33, 10.84], [-8.8, 7.92, 12.74], [-8.74, 1.18, 13.03], [-10.3, 6.2, 13.59], [-10.31, 2.86, 13.81], [-11.11, 10.65, 13.85], [-8.91, 4.59, 14.81], [-12.52, 8.92, 14.86], [-12.4, 0.13, 15.08], [-10.95, 7.25, 15.64], [-10.89, 1.86, 15.93], [-10.75, 10.26, 17.73], [-10.69, 4.88, 18.02], [-9.24, 11.99, 18.58], [-9.12, 3.2, 18.8], [-12.74, 7.53, 18.84], [-10.53, 1.47, 19.8], [-11.33, 9.26, 19.85], [-11.34, 5.93, 20.07], [-12.9, 10.94, 20.63], [-12.85, 4.2, 20.92], [-8.8, 7.92, 22.72], [-8.74, 1.18, 23.01], [-10.3, 6.2, 23.57], [-10.31, 2.86, 23.79], [-11.11, 10.65, 23.83], [-8.91, 4.59, 24.8], [-12.52, 8.92, 24.84], [-12.4, 0.13, 25.06], [-10.95, 7.25, 25.62], [-10.89, 1.86, 25.91], [-10.43, 10.16, 27.79], [-10.22, 4.98, 27.98], [-8.99, 11.99, 28.44], [-8.75, 3.2, 28.78], [-12.44, 7.56, 29.02], [-10.18, 1.48, 29.77], [-11.04, 9.34, 29.97], [-10.93, 5.92, 30.05], [-12.47, 11.11, 30.73], [-12.22, 4.02, 30.76], [-2.29, 4.31, 52.72], [-4.6, 1.03, 52.72], [-2.2, 1.8, 52.53], [-9.08, 11.12, 52.37], [-11.25, 5.38, 52.11], [-8.66, 9.06, 52.12], [-5.58, 1.96, 50.69], [-3.51, 4.93, 50.7], [-10.02, 4.9, 50.55], [-7.79, 8.08, 50.56], [-3.17, 2.47, 50.65], [-7.64, 1.09, 50.56], [-10.22, 2.89, 50.72], [-9.01, 6.56, 51.11], [-9.62, 11.51, 50.52], [-5.82, 4.33, 50.59], [-11.17, 5.5, 49.03], [-8.68, 4.42, 49.0], [-6.87, 6.99, 49.01], [-8.76, 8.94, 49.03], [-8.77, 1.88, 48.75], [-2.48, 2.0, 48.54], [-8.93, 11.02, 48.61], [-6.66, 4.92, 48.77], [-2.19, 4.43, 48.29], [-4.72, 5.41, 48.29], [-6.46, 2.93, 48.29], [-4.67, 0.89, 48.3], [-7.79, 7.97, 46.72], [-9.92, 4.94, 46.72], [-3.46, 4.94, 46.72], [-5.59, 1.91, 46.72], [-9.87, 2.65, 46.72], [-9.97, 7.23, 46.72], [-3.78, 2.9, 46.72], [-7.39, 0.91, 46.72], [-7.38, 5.43, 46.72], [-8.21, 10.51, 46.72], [-4.71, 5.43, 45.1], [-2.21, 4.44, 45.1], [-4.7, 0.91, 45.1], [-6.47, 2.91, 45.1], [-2.36, 1.91, 44.77], [-8.82, 1.91, 44.77], [-6.69, 4.94, 44.77], [-8.9, 11.0, 44.77], [-8.67, 4.45, 44.45], [-11.17, 5.44, 44.45], [-8.68, 8.97, 44.45], [-6.91, 6.97, 44.45], [-5.59, 1.91, 42.83], [-3.46, 4.94, 42.83], [-9.92, 4.94, 42.83], [-7.79, 7.97, 42.83], [-3.41, 2.65, 42.83], [-7.76, 1.17, 42.83], [-10.24, 2.9, 42.83], [-9.6, 6.97, 42.83], [-9.59, 11.49, 42.83], [-6.0, 4.45, 42.83], [-11.17, 5.43, 41.21], [-8.67, 4.44, 41.21], [-6.91, 6.97, 41.21], [-8.68, 8.97, 41.21], [-8.82, 1.91, 40.88], [-2.36, 1.91, 40.88], [-8.9, 11.0, 40.88], [-6.69, 4.94, 40.88], [-2.21, 4.45, 40.56], [-4.71, 5.44, 40.56], [-6.48, 2.91, 40.56], [-4.7, 0.91, 40.56], [-7.79, 7.97, 38.94], [-9.92, 4.94, 38.94], [-3.46, 4.94, 38.94], [-5.59, 1.91, 38.94], [-9.87, 2.65, 38.94], [-9.97, 7.23, 38.94], [-3.78, 2.9, 38.94], [-7.39, 0.91, 38.94], [-7.38, 5.43, 38.94], [-8.21, 10.51, 38.94], [-4.72, 5.42, 37.36], [-2.2, 4.44, 37.35], [-4.68, 0.89, 37.35], [-6.47, 2.93, 37.36], [-2.48, 1.99, 37.1], [-8.79, 1.88, 36.91], [-6.67, 4.92, 36.88], [-8.92, 11.02, 37.03], [-8.69, 4.4, 36.64], [-11.16, 5.51, 36.6], [-8.76, 8.94, 36.6], [-6.87, 7.0, 36.65], [-5.59, 1.96, 34.97], [-3.51, 4.94, 35.01], [-10.01, 4.88, 35.08], [-7.78, 8.06, 35.09], [-3.19, 2.51, 34.99], [-7.67, 1.11, 35.08], [-10.26, 2.89, 34.9], [-8.99, 6.54, 34.51], [-9.66, 11.49, 35.13], [-5.84, 4.35, 35.06], [-11.26, 5.38, 33.54], [-8.68, 9.07, 33.55], [-2.23, 1.74, 33.08], [-13.35, 5.11, 33.27], [-2.35, 4.49, 32.93], [-4.62, 1.04, 32.98], [-10.96, 10.38, 52.72], [-13.26, 7.09, 52.72], [-10.86, 7.86, 52.53], [-13.33, 5.06, 52.37], [-6.99, 11.44, 52.11], [-12.91, 3.0, 52.12], [-14.25, 8.02, 50.69], [-12.17, 10.99, 50.7], [-5.77, 10.96, 50.55], [-12.04, 2.02, 50.56], [-11.83, 8.53, 50.65], [-3.39, 7.15, 50.56], [-5.97, 8.95, 50.72], [-0.34, 0.5, 51.11], [-13.88, 5.44, 50.52], [-14.48, 10.39, 50.59], [-6.91, 11.57, 49.03], [-4.43, 10.48, 49.0], [-11.13, 0.93, 49.01], [-13.01, 2.88, 49.03], [-4.52, 7.94, 48.75], [-11.15, 8.06, 48.54], [-13.18, 4.96, 48.61], [-15.33, 10.98, 48.77], [-10.86, 10.49, 48.29], [-13.38, 11.47, 48.29], [-15.13, 8.99, 48.29], [-13.34, 6.95, 48.3], [-12.05, 1.91, 46.72], [-5.67, 11.0, 46.72], [-12.13, 11.0, 46.72], [-14.25, 7.97, 46.72], [-5.62, 8.71, 46.72], [-1.3, 1.17, 46.72], [-12.45, 8.97, 46.72], [-3.14, 6.97, 46.72], [-16.05, 11.49, 46.72], [-12.46, 4.45, 46.72], [-13.38, 11.5, 45.1], [-10.88, 10.51, 45.1], [-13.37, 6.97, 45.1], [-15.14, 8.97, 45.1], [-11.02, 7.97, 44.77], [-4.56, 7.97, 44.77], [-15.36, 11.0, 44.77], [-13.15, 4.94, 44.77], [-4.42, 10.51, 44.45], [-6.92, 11.5, 44.45], [-12.94, 2.91, 44.45], [-11.16, 0.91, 44.45], [-14.25, 7.97, 42.83], [-12.13, 11.0, 42.83], [-5.67, 11.0, 42.83], [-12.05, 1.91, 42.83], [-12.08, 8.71, 42.83], [-3.51, 7.23, 42.83], [-5.99, 8.97, 42.83], [-0.93, 0.91, 42.83], [-13.84, 5.43, 42.83], [-14.67, 10.51, 42.83], [-6.92, 11.5, 41.21], [-4.42, 10.51, 41.21], [-11.16, 0.91, 41.21], [-12.93, 2.91, 41.21], [-4.56, 7.97, 40.88], [-11.02, 7.97, 40.88], [-13.15, 4.94, 40.88], [-15.36, 11.0, 40.88], [-10.88, 10.51, 40.56], [-13.38, 11.5, 40.56], [-15.14, 8.97, 40.56], [-13.37, 6.97, 40.56], [-12.05, 1.91, 38.94], [-5.67, 11.0, 38.94], [-12.13, 11.0, 38.94], [-14.25, 7.97, 38.94], [-5.62, 8.71, 38.94], [-1.3, 1.17, 38.94], [-12.45, 8.97, 38.94], [-3.14, 6.97, 38.94], [-16.05, 11.49, 38.94], [-12.46, 4.45, 38.94], [-13.38, 11.48, 37.35], [-10.86, 10.5, 37.37], [-13.34, 6.95, 37.37], [-15.13, 8.99, 37.36], [-11.14, 8.05, 37.11], [-4.53, 7.95, 36.92], [-15.34, 10.99, 36.88], [-13.17, 4.95, 37.03], [-4.44, 10.46, 36.66], [-6.91, 11.58, 36.61], [-13.02, 2.87, 36.63], [-11.13, 0.94, 36.66], [-14.26, 8.03, 34.99], [-12.19, 10.99, 34.99], [-5.75, 10.95, 35.09], [-12.06, 2.0, 35.09], [-11.86, 8.56, 35.02], [-3.41, 7.19, 35.08], [-5.98, 8.96, 34.91], [-0.29, 0.45, 34.49], [-13.88, 5.48, 35.14], [-14.51, 10.41, 35.06], [-7.02, 11.46, 33.57], [-13.05, 3.03, 33.64], [-10.85, 7.84, 33.13], [-9.09, 11.13, 33.27], [-10.99, 10.36, 32.91], [-13.25, 7.13, 32.93]], "largest_force_eV_per_A": 0.041}, "notes_on_the_results": {"warnings": ["In the slab of La₂Zr₂O₇, the elements' potentials have shifted from the bulk's by amounts that differ by 0.27 eV, and their mean places its edges.", "La₂Zr₂O₇'s bare levels, and so the dipole, are those of its partly filled plane, and may be far from a real surface's. So may the line-up, where the crystals hardly bond."]}, "run_times": ["structure search with the learned potential PET-MAD and D3 (370 atoms): 941 s on 16 vCPUs (Intel Xeon).", "r²SCAN+rVV10 potentials and edges of a bulk crystal in our DFT code, 2 runs (20 to 22 atoms): 7 to 9 s each on 16 vCPUs (AMD EPYC).", "HSE06 band edges of a bulk crystal in our DFT code (20 atoms): 35 s on 16 vCPUs (AMD EPYC).", "HSE06 band edges of a bulk crystal in our DFT code (22 atoms): 13 s on 60 vCPUs (AMD EPYC).", "r²SCAN+rVV10 relaxation of a slab in our DFT code, 2 runs (370 atoms): 2,917 to 4,337 s each on 60 vCPUs (Intel Xeon).", "r²SCAN+rVV10 single point of a slab in our DFT code (370 atoms): 463 s on 60 vCPUs (AMD EPYC).", "r²SCAN+rVV10 relaxation of a slab in our DFT code, 2 runs (150 to 220 atoms): 224 to 390 s each on 16 vCPUs (AMD EPYC).", "r²SCAN+rVV10 single point of a slab in our DFT code, 2 runs (150 to 220 atoms): 110 to 161 s each on 16 vCPUs (AMD EPYC)."]}